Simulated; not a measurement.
{"formula": "Au3SbS3", "space_group": "R3c", "property": "infrared spectrum", "method": {"name": "r²SCAN, from the harmonic vibrations at Γ and the Born charges", "program": "dft", "known_error": "In our tests of r²SCAN on 200 measured infrared and Raman lines of 41 crystals, half of the frequencies were within 1.6% and nine in ten within 7%, soft ones worst, but no intensity was compared with a measurement."}, "notes": ["By symmetry, the optical modes are 6A1 + 13E, seen in both Raman and infrared spectra; and 7A2, seen in neither.", "Only a few kinds of bond are examined in naming a mode's motion, so it may also stretch others.", "The lines are at their harmonic, transverse frequencies. Stability away from Γ wasn't calculated. Intensities are areas, averaged over directions and for a mole of the formula as it's written. A relative one has the largest as 100, and is null where symmetry forbids the line. Brackets give the direction of the field that is absorbed. Only the main shares of the kinetic energy are given.", "The values leave out spin–orbit coupling.", "The remaining notes are on the crystal's structure and ground state.", "The gap in r²SCAN is typically 20 to 30% too narrow, by our tests."], "caution": "The crystal's structure or ground state is in some doubt; see the notes after the results.", "values": {"infrared_active_lines": 19, "strongest_line_cm-1": 315, "its_intensity_km_per_mol": 357, "total_intensity_km_per_mol": 886, "highest_polar_longitudinal_frequency_cm-1": 356, "lines": [{"frequency_cm-1": 34, "symmetry": "E (⊥ c)", "relative_intensity": 0, "raman_active": true, "kinetic_energy": "Au 87%"}, {"frequency_cm-1": 44, "symmetry": "A2", "relative_intensity": null, "raman_active": false, "kinetic_energy": "Au 93%"}, {"frequency_cm-1": 46, "symmetry": "A2", "relative_intensity": null, "raman_active": false, "kinetic_energy": "Au 85%"}, {"frequency_cm-1": 48, "symmetry": "E (⊥ c)", "relative_intensity": 0, "raman_active": true, "kinetic_energy": "Au 78%, Sb 18%"}, {"frequency_cm-1": 51, "symmetry": "E (⊥ c)", "relative_intensity": 0, "raman_active": true, "kinetic_energy": "Au 97%"}, {"frequency_cm-1": 55, "symmetry": "A1 (∥ c)", "relative_intensity": 1, "raman_active": true, "kinetic_energy": "Au 90%"}, {"frequency_cm-1": 62, "symmetry": "A1 (∥ c)", "relative_intensity": 2, "raman_active": true, "kinetic_energy": "Au 93%"}, {"frequency_cm-1": 64, "symmetry": "A2", "relative_intensity": null, "raman_active": false, "kinetic_energy": "Au 85%"}, {"frequency_cm-1": 66, "symmetry": "E (⊥ c)", "relative_intensity": 5, "raman_active": true, "kinetic_energy": "Au 75%, Sb 17%"}, {"frequency_cm-1": 73, "symmetry": "E (⊥ c)", "relative_intensity": 0, "raman_active": true, "kinetic_energy": "Au 71%, Sb 22%"}, {"frequency_cm-1": 96, "symmetry": "E (⊥ c)", "relative_intensity": 15, "raman_active": true, "kinetic_energy": "Sb 49%, Au 37%"}, {"frequency_cm-1": 104, "symmetry": "A1 (∥ c)", "relative_intensity": 3, "raman_active": true, "kinetic_energy": "Sb 61%, Au 25%"}, {"frequency_cm-1": 105, "symmetry": "E (⊥ c)", "relative_intensity": 1, "raman_active": true, "kinetic_energy": "Sb 50%, Au 36%"}, {"frequency_cm-1": 112, "symmetry": "A2", "relative_intensity": null, "raman_active": false, "kinetic_energy": "Sb 67%, Au 19%"}, {"frequency_cm-1": 228, "symmetry": "A1 (∥ c)", "relative_intensity": 10, "raman_active": true, "kinetic_energy": "S 88%"}, {"frequency_cm-1": 243, "symmetry": "E (⊥ c)", "relative_intensity": 18, "raman_active": true, "kinetic_energy": "S 82%"}, {"frequency_cm-1": 246, "symmetry": "A2", "relative_intensity": null, "raman_active": false, "kinetic_energy": "S 88%"}, {"frequency_cm-1": 260, "symmetry": "E (⊥ c)", "relative_intensity": 34, "raman_active": true, "kinetic_energy": "S 85%"}, {"frequency_cm-1": 315, "symmetry": "E (⊥ c)", "relative_intensity": 100, "raman_active": true, "kinetic_energy": "S 84%", "motion": "stretches Au–S"}, {"frequency_cm-1": 322, "symmetry": "E (⊥ c)", "relative_intensity": 4, "raman_active": true, "kinetic_energy": "S 86%", "motion": "stretches Au–S"}, {"frequency_cm-1": 333, "symmetry": "A2", "relative_intensity": null, "raman_active": false, "kinetic_energy": "S 96%", "motion": "stretches Au–S"}, {"frequency_cm-1": 335, "symmetry": "A1 (∥ c)", "relative_intensity": 21, "raman_active": true, "kinetic_energy": "S 96%"}, {"frequency_cm-1": 340, "symmetry": "E (⊥ c)", "relative_intensity": 5, "raman_active": true, "kinetic_energy": "S 98%", "motion": "stretches Au–S"}, {"frequency_cm-1": 345, "symmetry": "E (⊥ c)", "relative_intensity": 2, "raman_active": true, "kinetic_energy": "S 97%", "motion": "stretches Au–S"}, {"frequency_cm-1": 351, "symmetry": "A1 (∥ c)", "relative_intensity": 24, "raman_active": true, "kinetic_energy": "S 84%", "motion": "stretches Au–S"}, {"frequency_cm-1": 358, "symmetry": "A2", "relative_intensity": null, "raman_active": false, "kinetic_energy": "S 85%", "motion": "stretches Au–S"}]}, "structure": {"cell": {"a": 10.952, "c": 9.267}, "sites": [["Au", "18b", 0.0628, 0.281, 0], ["Sb", "6a", 0, 0, 0.3147], ["S", "18b", 0.2102, 0.4445, 0.831]], "relaxed_in": "r²SCAN", "starting_structure": "a guess, made by putting other elements into another crystal's structure, and relaxing or resizing it with learned potentials"}, "ground_state": {"method": "r²SCAN", "program": "dft", "energy_above_hull_meV_per_atom": 3, "magnetic_order": "none"}, "notes_on_the_results": {"notes": ["The Born charges, as means over directions and each element's atoms, are 0.13 for Au, 3.39 for Sb and −1.26 for S. A line's dipole needn't follow from the mean Born charges, since their principal values run from −0.57 to 0.82 for Au and from −2.28 to −0.62 for S.", "The remaining notes are on the crystal's structure and ground state.", "Learned potentials relaxed some other structures of this formula and put them higher, and DFT didn't calculate them, so one may still be lower."]}, "run_times": {"this_property": ["r²SCAN DFPT Γ-point phonons, permittivity and Born charges with their ground state (14 atoms, 54 k-points, further k-points of its own for the field's response): 61 s on 16 vCPUs (AMD EPYC)."]}}